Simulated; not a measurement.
{"property": "energy of slip along a plane", "host": "CoAl", "host_structure": "B2", "slip": "slip by [0 0 1] on (1 1 0)", "condition": "+3% of normal strain", "series": ["The slip by [0 0 1] on (1 1 0) in B2 CoAl, by normal strain"], "definition": "It's the generalised stacking-fault energy: the excess over the perfect crystal, for each unit of area, as the crystal above a plane slips on that below. Its highest value is the unstable fault energy, and isn't a dislocation's Peierls barrier. On the straight path the atoms and the cell relax only along the normal. Its second half mirrors its first. On the free path they also relax sideways, at right angles to the vector. No atom relaxes along the vector, and the plane keeps its smallest cell, so a lower route may exist. The strain lies along the normal, with the plane's lattice held. Every functional's energy is at r²SCAN's constant normal stress, and counts the work done against that, which is most of the strain's effect, so their agreement on it says little.", "method": "r²SCAN, with plane waves and PAW, in a leaning periodic cell of 22 atoms with no vacuum, and one slip plane in its 23 Å. The learned potential PET-MAD mapped 121 shifts, up to 1.0 Å to either side of the straight path, in the unstrained neutral crystal. Its lowest route gave the free path's starts. The plane waves faded out smoothly about a cutoff of 510 eV, with Gaussian smearing of 0.2 eV, and energies are taken to zero width. It was relaxed on 12×8×2 (generalised) k-points, and its energy is on 20×14×2 (generalised). r²SCAN gives the perfect crystal a moment of up to 0.16 μB an atom, though it isn't a magnet, so every run was without spin. PBEsol, RPBE and LDA repeated the highest points as single points on r²SCAN's structures, at 390, 390 and 390 eV. The structures were scaled by 1.000 for PBEsol, 1.018 for RPBE and 0.989 for LDA, which brings the pure host to that functional's own volume. There is no spin–orbit coupling, and no vibration or temperature. Neighbours are listed out to 2.98 Å, or to 1.22 times the nearest one's distance if that is more.", "known_errors": "The energy of slip hasn't been checked against measurements. Cells half as long again moved six curves' tops by 0.3% on average. A search on a wider grid, with about four times the points, found no lower unbroken path for any of 20 curves drawn at random. The effect of strain or of carriers hasn't been checked against measurements.", "geometry_r2SCAN": {"vector_in_the_printed_cells_ang": [-2.823, 0.0, 0.0], "its_length_ang": 2.823, "gap_between_the_atomic_planes_ang": 2.056}, "straight_path": {"highest_energy_mJ_per_m2": {"r2SCAN": 1867, "PBEsol": 1617, "RPBE": 1387, "LDA": 1674}, "agreement": "The methods agree on the sign. They span 480, or 29% of their mean size.", "its_share_of_the_vector": 0.5, "steepest_slope_r2SCAN_GPa": 20.89, "curve_r2SCAN": {"share_of_the_vector": [0.1, 0.2, 0.3, 0.4, 0.5], "energy_mJ_per_m2": [249, 800, 1351, 1732, 1867], "restoring_stress_GPa": [16.07, 20.73, 16.86, 9.18, 0.0], "expansion_along_the_normal_ang": [0.04, 0.14, 0.25, 0.33, 0.36], "shortest_distance_across_the_plane_ang": ["Al–Co 2.39", "Al–Co 2.37", "Co–Al 2.40", "Co–Al 2.43", "Co–Al 2.44"]}, "at_the_highest_point_r2SCAN": {"on_the_coarser_mesh_mJ_per_m2": 1839, "nearest_inequivalent_atoms": [{"element": "Co", "height_ang": -3.24, "neighbours_ang": "4 Al at 2.446, 2 Al at 2.463, 2 Al at 2.479, 2 Co at 2.823, 2 Co at 2.848, 2 Co at 2.909", "bader_charge_e": -2.16}, {"element": "Al", "height_ang": -3.19, "neighbours_ang": "4 Co at 2.446, 2 Co at 2.501, 2 Co at 2.516, 2 Al at 2.803, 2 Al at 2.823, 2 Al at 2.889", "bader_charge_e": 2.04}, {"element": "Al", "height_ang": -1.22, "neighbours_ang": "5 Co at 2.446, 2 Co at 2.463, 2 Al at 2.803, 2 Al at 2.823", "bader_charge_e": 1.78}, {"element": "Co", "height_ang": -1.12, "neighbours_ang": "5 Al at 2.446, 2 Al at 2.501, 2 Co at 2.823, 2 Co at 2.909", "bader_charge_e": -1.72}, {"element": "Co", "height_ang": 1.22, "neighbours_ang": "5 Al at 2.446, 2 Al at 2.501, 2 Co at 2.823, 2 Co at 2.909", "bader_charge_e": -1.72}, {"element": "Al", "height_ang": 1.32, "neighbours_ang": "5 Co at 2.446, 2 Co at 2.463, 2 Al at 2.803, 2 Al at 2.823", "bader_charge_e": 1.78}], "cell_ang": [[2.823, 0.0, 0.0], [0.0, 3.993, 0.0], [-1.412, -1.996, 22.978]], "atoms_ang": ["Co 0.000 1.996 0.950", "Al 1.412 0.000 0.950", "Co 0.000 0.000 3.003", "Al 1.412 1.996 3.009", "Co 0.000 1.996 5.063", "Al 1.412 0.000 5.057", "Co 0.000 0.000 7.094", "Al 1.412 1.996 7.146", "Co 0.000 1.996 9.210", "Al 1.412 0.000 9.113", "Co 1.412 0.000 11.556", "Al 0.000 1.996 11.654", "Co 1.412 1.996 13.672", "Al 0.000 0.000 13.621", "Co 1.412 0.000 15.703", "Al 0.000 1.996 15.710", "Co 1.412 1.996 17.764", "Al 0.000 0.000 17.758", "Co 1.412 0.000 19.817", "Al 0.000 1.996 19.817", "Co 1.412 1.996 21.872", "Al 0.000 0.000 21.872"]}}, "free_path": "It leapt 1.0 Å sideways between two points, past a ridge that wasn't calculated, so it gives no barrier.", "perfect_crystal_r2SCAN": {"space_group": "Pm-3m (221)", "unstrained_cell_to_which_the_indices_refer": {"a_ang": 2.823, "b_ang": 2.823, "c_ang": 2.823, "alpha": 90.0, "beta": 90.0, "gamma": 90.0}, "bulk_modulus_at_fixed_shape_and_sites_GPa": 198, "stress_xx_yy_zz_GPa_tension_positive": [3.3, 1.8, 10.8], "atoms": [{"element": "Co", "neighbours_ang": "4 Al at 2.445, 4 Al at 2.494, 2 Co at 2.823, 4 Co at 2.866", "bader_charge_e": -2.04}, {"element": "Al", "neighbours_ang": "4 Co at 2.445, 4 Co at 2.494, 2 Al at 2.823, 4 Al at 2.866", "bader_charge_e": 2.04}]}, "run_times": ["r²SCAN relaxation of the perfect crystal, in the DFT code (2 atoms): 21 s on 8 vCPUs (AMD EPYC).", "a search of paths of slip on the learned potential PET-MAD (14 atoms): 35 s on 16 vCPUs (AMD EPYC).", "r²SCAN single points of the perfect crystal, in the DFT code (22 atoms): 161 s on 8 vCPUs (Intel Xeon).", "r²SCAN relaxations and single points along a slip, in the DFT code, 3 runs (22 atoms): 328 to 2,147 s each on 16 vCPUs (Intel Xeon, Intel Xeon 6975P-C).", "PBEsol search for the perfect crystal's volume, in the DFT code (2 atoms): 4 s on 8 vCPUs (AMD EPYC).", "PBEsol single points on r²SCAN's structures, in the DFT code (22 atoms): 45 s on 16 vCPUs (Intel Xeon).", "RPBE search for the perfect crystal's volume, in the DFT code (2 atoms): 7 s on 8 vCPUs (AMD EPYC).", "RPBE single points on r²SCAN's structures, in the DFT code (22 atoms): 46 s on 16 vCPUs (Intel Xeon).", "LDA search for the perfect crystal's volume, in the DFT code (2 atoms): 5 s on 8 vCPUs (AMD EPYC).", "LDA single points on r²SCAN's structures, in the DFT code (22 atoms): 64 s on 16 vCPUs (AMD EPYC 9755)."]}